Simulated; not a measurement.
{"material": "Pm-3m HoRh(100) on F-43m AlSb(110)", "family": "metals on semiconductors and insulators", "design": {"substrate": "AlSb", "film": "HoRh", "fit": 1}, "method": "One abrupt interface between two stoichiometric slabs in vacuum, at 0 K, with the film strained to the substrate. Indices are on the axes of each space group's standard setting. Each crystal was relaxed beforehand in r²SCAN+rVV10 in VASP. The learned potential PET-MAD ranked its faces and endings, and with D3 chose the arrangement, and but for magnetic metals and some other magnets set the film's thinning and inner displacements and each slab's far face, which DFT holds as they are. r²SCAN+rVV10 in our DFT code (PAW, 480 eV, dipole correction) relaxed up to 6 Å on each side of the interface, and the same atoms of each slab alone, for up to three pairs of endings. The values are those of the pair with the highest work of separation less the cost of its two cuts, which is the potential's less what the bare slabs gain in DFT. Band edges are those of the unstrained bulk crystals in HSE06, plus any spin–orbit shift from r²SCAN in VASP, lined up by the atoms' potentials in each slab's middle, and followed to the interface along any field there.", "check_against_measurements": {"summary": "The barriers were compared with published measurements on 249 pairs, whatever face was measured and with a pair's two barriers related by its measured gap, and were 0.45 eV off for electrons and 0.53 for holes (root mean square), with the largest misses on wide gaps. Their differences between two substrates under one metal beat predicting none, though for electrons only narrowly without the gaps of over 5 eV, but those between two metals on one substrate didn't: they were 0.44 eV off against 0.38, though 70% of those measured at 0.2 eV or more had the right sign. The works were compared with those of 62 pairs, mostly from liquid drops on ceramics or glass and then raised by 28% (the median by which the solid metals' calculated surface energies exceed their liquids' measured surface tensions), and were 0.76 J/m² too high on average, most of all on nitrides, SiC and diamond, and their differences were worse than predicting none (1.04 against 0.54 J/m²). The dipole is unchecked. Where two metals' barriers were calculated to differ by 0.65 eV or more, the measured difference was typically a third of that, so a ranking of metals is the calculation's, and may not hold in real contacts. The 25 electron barriers that were calculated at 0.6 eV or less, with 1.5 eV or more for holes, were 0.5 eV too low on average. About a fifth of the library was added after this comparison: most of its magnets, ordered alloys and semimetals, every crystal of over 24 atoms, and those with Pr, Nd or a noble gas. Eleven electron barriers with those metals, seven of them Cr's, were then 0.77 eV off, or 0.43 without Cr on BN, which was 2.2 eV too low. Three more were stopped unfinished.", "properties": {"electron barrier": {"bar": "missed, with an error in a change of substrate of 0.63 eV, against a bar of 0.40 and 1.31 for predicting no change", "least_change_taken_as_resolved": "0.65 eV"}, "hole barrier": {"bar": "missed, with an error in a change of substrate of 0.80 eV, against a bar of 0.40 and 1.71 for predicting no change", "least_change_taken_as_resolved": "0.8 eV"}}, "failed": {"a barrier's change between two metals on one substrate": "an error of 0.44 eV, against a bar of 0.40 and 0.38 for predicting no change", "work of separation": "an error in a change of 1.04 J/m², against a bar of 0.45 and 0.54 for predicting no change"}}, "known_limit": "Against measurements of liquid metals on crystals with a gap, this method's works of separation did worse than predicting no change. They are those of ideal, clean faces, and can be many times the measured ones, above all on diamond, SiC and nitrides. Where our DFT code holds a lanthanide's 4f shell in the core, it uses pslibrary's PAW files with an added f projector. That projector was set by agreement with VASP, so a repeat in VASP isn't wholly independent. Our DFT code often warns that a k-mesh, which is shifted off Γ, lacks the crystal's symmetry. For 107 bulk crystals with that warning, the HSE06 gaps were within 0.1 eV of VASP's. Its effect on the slabs is untested.", "warnings": ["The 4f electrons of Ho are held in the core, as for a trivalent atom, by pslibrary's PAW files with an added f projector that was set by agreement with VASP.", "Nothing tests how far the two crystals would react in time, or whether this interface could be grown. Other faces, endings or oxygen contents can give very different values."], "caution": "Some of these results are doubtful; see the notes after them.", "substrate": {"formula": "AlSb", "space_group": "F-43m", "lattice_lengths_A": [6.165, 6.165, 6.165], "face": "(110)", "cells_in_the_ending": 1, "outer_planes_before_relaxing": "AlSb, AlSb at 2.2 Å", "on_the_relaxed_bare_face": "each element's outermost atom lies at a depth of 0.0 Å for Sb and 0.8 Å for Al", "hse06_gap_eV": 1.55, "r2scan_rvv10_gap_without_spin_orbit_coupling_eV": 1.45, "spin_orbit_coupling_included": true, "bare_ionisation_energy_eV": 5.07, "bare_electron_affinity_eV": 3.51}, "film": {"formula": "HoRh", "space_group": "Pm-3m", "lattice_lengths_A": [3.374, 3.374, 3.374], "face": "(100)", "cells_in_the_ending": 1, "outer_planes_before_relaxing": "Rh, Ho at 1.7 Å", "on_the_relaxed_bare_face": "each element's outermost atom lies at a depth of 0.0 Å for Rh and 1.3 Å for Ho", "note": "The lattice lengths are the unstrained crystal's, and the bare levels the strained film's.", "bare_work_function_eV": 4.15}, "fit": "12 cells of HoRh(100) on 5 of AlSb(110), with [01-3] along [1-11], in 134.4 Å² and 206 atoms; the film is strained by +2.1% and −3.7% in the plane and +0.9% along its normal", "values": {"electron_barrier_eV": 1.07, "hole_barrier_eV": 0.48, "work_of_separation_J_per_m2": 2.99, "shortest_distance_across_A": 2.38, "interface_dipole_eV": -0.43}, "standard_errors": {}, "definitions": {"electron_barrier_eV": "The substrate's conduction edge less the Fermi level.", "hole_barrier_eV": "The Fermi level less the substrate's valence edge.", "work_of_separation_J_per_m2": "The energy to part the interface into two relaxed slabs, with the film still strained.", "shortest_distance_across_A": "The shortest distance between an atom of the substrate and one of the film.", "interface_dipole_eV": "How far joining raises the film's levels against the substrate's, from where a common vacuum level puts them."}, "search": ["the learned potential PET-MAD, with D3's dispersion, relaxed 32 placings of 2 pairs of endings, and has a work of separation of 3.07 J/m² for this one", "AlSb ends, before relaxing and in one cell of its face, in AlSb, AlSb at 2.2 Å", "HoRh ends, before relaxing and in one cell of its face, in Rh, Ho at 1.7 Å", "the potential has no spin, and was given Y in place of Ho"], "other_endings": ["in the same DFT with HoRh ending in Ho, Rh at 1.7 Å, which ranks 1.13 J/m² behind: electron barrier 0.98 eV, hole barrier 0.57 eV, dipole −0.72 eV and work of separation 1.84 J/m², with a bare work function of 3.78 eV for HoRh and Ho–Al nearest across (its joined cell's furthest atom, of Al, moved 0.57 Å)"], "bonding": "shortest distance across 2.38 Å (Rh–Al, the film's atom first); contacts within 1.17 times their covalent radii and 0.7 Å of both atoms' shortest: Rh–Al 17.1 per nm² at 2.38–2.89 Å, Rh–Sb 15.6 per nm² at 2.57–3.16 Å, Ho–Al 3.7 per nm² at 2.91–3.03 Å, Ho–Sb 3.0 per nm² at 2.99–3.23 Å", "structure": {"cell_A": [[-8.719, 6.165, 0.0], [-4.359, -12.33, 0.0], [0.0, 0.0, 50.4]], "symbols": "Al Sb Al Sb Al Sb Al Sb Al Sb Al Sb Al Sb Al Sb Al Sb Al Sb Al Sb Al Sb Al Sb Al Sb Al Sb Al Sb Al Sb Al Sb Al Sb Al Sb Al Sb Al Sb Al Sb Al Sb Al Sb Al Sb Al Sb Al Sb Al Sb Al Sb Al Sb Al Sb Al Sb Al Sb Al Sb Al Sb Al Sb Al Sb Al Sb Al Sb Al Sb Al Sb Al Sb Al Sb Al Sb Al Sb Al Sb Al Sb Al Sb Al Sb Al Sb Al Sb Al Sb Al Sb Al Sb Ho Rh Ho Rh Ho Rh Ho Rh Ho Rh Ho Rh Ho Rh Ho Rh Ho Rh Ho Rh Ho Rh Ho Rh Ho Rh Ho Rh Ho Rh Ho Rh Ho Rh Ho Rh Ho Rh Ho Rh Ho Rh Ho Rh Ho Rh Ho Rh Ho Rh Ho Rh Ho Rh Ho Rh Ho Rh Ho Rh Ho Rh Ho Rh Ho Rh Ho Rh Ho Rh Ho Rh Ho Rh Ho Rh Ho Rh Ho Rh Ho Rh Ho Rh Ho Rh Ho Rh Ho Rh Ho Rh Ho Rh Ho Rh", "substrate_atoms": 110, "positions_from_the_learned_potential_A": [[-8.73, -5.68, 8.38], [-6.54, -4.43, 7.57], [-6.54, -3.11, 9.9], [-8.72, -1.56, 10.04], [-8.72, -6.14, 12.2], [-6.54, -4.59, 12.15], [-6.54, -3.08, 14.35], [-8.72, -1.54, 14.35], [-8.72, -6.17, 16.53], [-6.54, -4.62, 16.53], [-6.54, -3.08, 18.71], [-8.72, -1.54, 18.71], [-8.72, -6.17, 20.89], [-6.54, -4.62, 20.89], [-6.54, -3.08, 23.07], [-8.72, -1.54, 23.07], [-8.73, -6.24, 25.27], [-6.57, -4.66, 25.25], [-6.58, -2.85, 27.17], [-8.86, -1.43, 27.37], [-7.86, -7.02, 29.81], [-6.92, -3.57, 29.68], [-8.73, 0.49, 8.38], [-6.54, 1.73, 7.57], [-6.54, 3.06, 9.9], [-8.72, 4.61, 10.04], [-8.72, 0.02, 12.2], [-6.54, 1.57, 12.15], [-6.54, 3.08, 14.35], [-8.72, 4.62, 14.35], [-8.72, 0.0, 16.53], [-6.54, 1.54, 16.53], [-6.54, 3.08, 18.71], [-8.72, 4.62, 18.71], [-8.72, -0.0, 20.89], [-6.54, 1.54, 20.89], [-6.54, 3.08, 23.07], [-8.72, 4.62, 23.07], [-8.72, 0.08, 25.19], [-6.59, 1.68, 25.45], [-6.53, 2.93, 28.09], [-8.72, 4.87, 27.44], [-9.11, 0.12, 29.59], [-5.32, 0.08, 29.48], [-4.37, -5.68, 8.38], [-2.18, -4.43, 7.57], [-2.18, -3.11, 9.9], [-4.36, -1.56, 10.04], [-4.36, -6.14, 12.2], [-2.18, -4.59, 12.15], [-2.18, -3.08, 14.35], [-4.36, -1.54, 14.35], [-4.36, -6.17, 16.53], [-2.18, -4.62, 16.53], [-2.18, -3.08, 18.71], [-4.36, -1.54, 18.71], [-4.36, -6.17, 20.89], [-2.18, -4.62, 20.89], [-2.18, -3.08, 23.07], [-4.36, -1.54, 23.07], [-4.32, -6.1, 25.21], [-2.17, -4.55, 25.32], [-1.72, -3.43, 27.74], [-4.25, -1.54, 27.29], [-4.69, -7.57, 29.71], [-3.87, -4.81, 29.2], [-4.37, 0.49, 8.38], [-6.54, -10.6, 7.57], [-6.54, -9.27, 9.9], [-8.72, -7.72, 10.04], [-4.36, 0.02, 12.2], [-6.54, -10.76, 12.15], [-6.54, -9.25, 14.35], [-8.72, -7.71, 14.35], [-4.36, 0.0, 16.53], [-6.54, -10.79, 16.53], [-6.54, -9.25, 18.71], [-8.72, -7.71, 18.71], [-4.36, -0.0, 20.89], [-6.54, -10.79, 20.89], [-6.54, -9.25, 23.07], [-8.72, -7.71, 23.07], [-4.5, 0.06, 25.18], [-2.23, 1.4, 25.08], [-6.58, -9.3, 27.09], [-8.75, -7.82, 27.43], [-2.3, -1.51, 29.54], [-6.07, -10.46, 29.42], [-4.37, -11.84, 8.38], [-10.9, -4.43, 7.57], [-10.9, -3.11, 9.9], [-4.36, -7.72, 10.04], [-4.36, -12.31, 12.2], [-10.9, -4.59, 12.15], [-10.9, -3.08, 14.35], [-4.36, -7.71, 14.35], [-4.36, -12.33, 16.53], [-10.9, -4.62, 16.53], [-10.9, -3.08, 18.71], [-4.36, -7.71, 18.71], [-8.72, 6.17, 20.89], [-10.9, -4.62, 20.89], [-10.9, -3.08, 23.07], [-4.36, -7.71, 23.07], [-13.05, -6.12, 25.16], [-10.84, -4.68, 25.18], [-10.87, -3.2, 27.35], [-4.35, -7.9, 27.12], [-8.43, 3.73, 29.83], [-10.88, -4.97, 29.43], [-5.56, -0.51, 42.83], [-7.74, -1.54, 41.23], [-5.55, -0.51, 39.43], [-7.74, -1.54, 37.7], [-5.56, -0.51, 36.0], [-7.81, -1.5, 34.26], [-5.5, -0.46, 32.63], [-7.25, -1.18, 30.72], [-8.83, 0.51, 42.83], [-11.01, -0.51, 41.23], [-8.82, 0.52, 39.43], [-11.01, -0.51, 37.7], [-8.83, 0.52, 36.0], [-10.93, -0.53, 34.25], [-8.86, 0.55, 32.5], [-2.64, -6.61, 30.86], [-3.38, -4.62, 42.83], [-5.56, -5.65, 41.23], [-3.37, -4.62, 39.43], [-5.56, -5.65, 37.7], [-3.38, -4.62, 36.0], [-5.58, -5.6, 34.34], [-3.43, -4.6, 32.53], [-5.78, -5.66, 30.91], [-6.65, -3.6, 42.83], [-8.83, -4.62, 41.23], [-6.64, -3.59, 39.43], [-8.83, -4.62, 37.7], [-6.65, -3.59, 36.0], [-8.93, -4.56, 34.23], [-6.7, -3.51, 32.68], [-8.72, -4.99, 30.89], [-9.92, -2.57, 42.83], [-12.1, -3.6, 41.23], [-9.91, -2.56, 39.43], [-12.1, -3.59, 37.7], [-9.92, -2.56, 36.0], [-12.03, -3.62, 34.27], [-9.92, -2.58, 32.07], [-3.75, -9.6, 30.85], [-4.47, -7.71, 42.83], [-6.65, -8.73, 41.23], [-4.46, -7.7, 39.43], [-6.65, -8.73, 37.7], [-4.47, -7.7, 36.0], [-6.7, -8.78, 34.31], [-4.44, -7.69, 32.77], [-6.5, -8.54, 31.15], [-7.74, -6.68, 42.83], [-9.92, -7.71, 41.23], [-7.73, -6.67, 39.43], [-9.92, -7.7, 37.7], [-7.74, -6.67, 36.0], [-9.96, -7.76, 34.31], [-7.83, -6.7, 32.78], [-10.42, -7.62, 30.36], [-11.01, -5.65, 42.83], [-8.83, 5.65, 41.23], [-11.0, -5.65, 39.43], [-8.83, 5.66, 37.7], [-11.01, -5.65, 36.0], [-8.81, 5.62, 34.34], [-11.11, -5.72, 32.45], [-0.12, -0.07, 30.04], [-5.56, -10.79, 42.83], [-3.38, 0.52, 41.23], [-5.55, -10.78, 39.43], [-3.38, 0.52, 37.7], [-5.56, -10.78, 36.0], [-3.37, 0.53, 34.23], [-5.54, -10.83, 32.6], [-3.16, 0.3, 30.93], [-4.47, 2.57, 42.83], [-6.65, 1.54, 41.23], [-4.46, 2.57, 39.43], [-6.65, 1.55, 37.7], [-4.47, 2.57, 36.0], [-6.62, 1.57, 34.28], [-4.58, 2.64, 31.92], [-7.14, 1.76, 30.27], [-7.74, 3.6, 42.83], [-9.92, 2.57, 41.23], [-7.73, 3.6, 39.43], [-9.92, 2.57, 37.7], [-7.74, 3.6, 36.0], [-9.89, 2.55, 34.32], [-7.65, 3.57, 32.63], [-1.62, -3.9, 30.2], [-2.29, -1.54, 42.83], [-4.47, -2.57, 41.23], [-2.28, -1.54, 39.43], [-4.47, -2.56, 37.7], [-2.29, -1.54, 36.0], [-4.44, -2.55, 34.32], [-2.16, -1.65, 32.56], [-4.41, -2.63, 30.76]], "relaxed_positions_A": [[-8.73, -5.68, 8.38], [-6.54, -4.43, 7.57], [-6.54, -3.11, 9.9], [-8.72, -1.56, 10.04], [-8.72, -6.14, 12.2], [-6.54, -4.59, 12.15], [-6.54, -3.08, 14.35], [-8.72, -1.54, 14.35], [-8.72, -6.17, 16.53], [-6.54, -4.62, 16.53], [-6.54, -3.08, 18.71], [-8.72, -1.54, 18.71], [-8.72, -6.17, 20.89], [-6.54, -4.62, 20.89], [-6.54, -3.08, 23.07], [-8.72, -1.54, 23.07], [-8.71, -6.23, 25.27], [-6.55, -4.65, 25.25], [-6.59, -2.87, 27.21], [-8.85, -1.42, 27.37], [-7.86, -7.0, 29.84], [-6.9, -3.56, 29.73], [-8.73, 0.49, 8.38], [-6.54, 1.73, 7.57], [-6.54, 3.06, 9.9], [-8.72, 4.61, 10.04], [-8.72, 0.02, 12.2], [-6.54, 1.57, 12.15], [-6.54, 3.08, 14.35], [-8.72, 4.62, 14.35], [-8.72, 0.0, 16.53], [-6.54, 1.54, 16.53], [-6.54, 3.08, 18.71], [-8.72, 4.62, 18.71], [-8.72, 0.0, 20.89], [-6.54, 1.54, 20.89], [-6.54, 3.08, 23.07], [-8.72, 4.62, 23.07], [-8.71, 0.08, 25.19], [-6.6, 1.71, 25.47], [-6.53, 3.02, 28.12], [-8.71, 4.87, 27.46], [-9.12, 0.05, 29.65], [-5.32, 0.08, 29.53], [-4.37, -5.68, 8.38], [-2.18, -4.43, 7.57], [-2.18, -3.11, 9.9], [-4.36, -1.56, 10.04], [-4.36, -6.14, 12.2], [-2.18, -4.59, 12.15], [-2.18, -3.08, 14.35], [-4.36, -1.54, 14.35], [-4.36, -6.17, 16.53], [-2.18, -4.62, 16.53], [-2.18, -3.08, 18.71], [-4.36, -1.54, 18.71], [-4.36, -6.17, 20.89], [-2.18, -4.62, 20.89], [-2.18, -3.08, 23.07], [-4.36, -1.54, 23.07], [-4.32, -6.12, 25.24], [-2.17, -4.55, 25.32], [-1.65, -3.47, 27.75], [-4.28, -1.49, 27.33], [-4.67, -7.58, 29.77], [-3.89, -4.81, 29.24], [-4.37, 0.49, 8.38], [-6.54, -10.6, 7.57], [-6.54, -9.27, 9.9], [-8.72, -7.72, 10.04], [-4.36, 0.02, 12.2], [-6.54, -10.76, 12.15], [-6.54, -9.25, 14.35], [-8.72, -7.71, 14.35], [-4.36, 0.0, 16.53], [-6.54, -10.79, 16.53], [-6.54, -9.25, 18.71], [-8.72, -7.71, 18.71], [-4.36, 0.0, 20.89], [-6.54, -10.79, 20.89], [-6.54, -9.25, 23.07], [-8.72, -7.71, 23.07], [-4.5, 0.07, 25.19], [-2.23, 1.4, 25.08], [-6.59, -9.33, 27.11], [-8.73, -7.78, 27.44], [-2.33, -1.56, 29.58], [-6.1, -10.46, 29.46], [-4.37, -11.84, 8.38], [-10.9, -4.43, 7.57], [-10.9, -3.11, 9.9], [-4.36, -7.72, 10.04], [-4.36, -12.31, 12.2], [-10.9, -4.59, 12.15], [-10.9, -3.08, 14.35], [-4.36, -7.71, 14.35], [-4.36, -12.33, 16.53], [-10.9, -4.62, 16.53], [-10.9, -3.08, 18.71], [-4.36, -7.71, 18.71], [-8.72, 6.17, 20.89], [-10.9, -4.62, 20.89], [-10.9, -3.08, 23.07], [-4.36, -7.71, 23.07], [-13.04, -6.11, 25.17], [-10.84, -4.67, 25.17], [-10.85, -3.22, 27.37], [-4.35, -7.92, 27.18], [-8.47, 3.74, 29.9], [-10.88, -4.93, 29.5], [-5.57, -0.53, 42.81], [-7.75, -1.56, 41.21], [-5.56, -0.53, 39.41], [-7.75, -1.55, 37.68], [-5.57, -0.53, 35.98], [-7.82, -1.51, 34.26], [-5.48, -0.44, 32.67], [-7.21, -1.17, 30.8], [-8.84, 0.5, 42.81], [-11.02, -0.53, 41.21], [-8.83, 0.5, 39.41], [-11.02, -0.53, 37.68], [-8.84, 0.5, 35.98], [-10.94, -0.55, 34.26], [-8.87, 0.54, 32.54], [-2.64, -6.6, 30.93], [-3.39, -4.64, 42.81], [-5.57, -5.67, 41.21], [-3.38, -4.64, 39.41], [-5.57, -5.66, 37.68], [-3.39, -4.64, 35.98], [-5.59, -5.62, 34.36], [-3.44, -4.61, 32.56], [-5.78, -5.66, 31.01], [-6.66, -3.61, 42.81], [-8.84, -4.64, 41.21], [-6.65, -3.61, 39.41], [-8.84, -4.64, 37.68], [-6.66, -3.61, 35.98], [-8.93, -4.58, 34.26], [-6.71, -3.52, 32.71], [-8.71, -4.99, 30.93], [-9.93, -2.59, 42.81], [-12.11, -3.61, 41.21], [-9.92, -2.58, 39.41], [-12.11, -3.61, 37.68], [-9.93, -2.58, 35.98], [-12.04, -3.63, 34.27], [-9.96, -2.6, 32.14], [-3.83, -9.65, 30.91], [-4.48, -7.72, 42.81], [-6.66, -8.75, 41.21], [-4.47, -7.72, 39.41], [-6.66, -8.75, 37.68], [-4.48, -7.72, 35.98], [-6.7, -8.79, 34.34], [-4.47, -7.69, 32.8], [-6.51, -8.55, 31.19], [-7.75, -6.7, 42.81], [-9.93, -7.72, 41.21], [-7.74, -6.69, 39.41], [-9.93, -7.72, 37.68], [-7.75, -6.69, 35.98], [-9.97, -7.76, 34.33], [-7.85, -6.72, 32.8], [-10.45, -7.61, 30.4], [-11.02, -5.67, 42.81], [-8.84, 5.63, 41.21], [-11.01, -5.66, 39.41], [-8.84, 5.64, 37.68], [-11.02, -5.66, 35.98], [-8.81, 5.61, 34.33], [-11.11, -5.72, 32.49], [-0.13, -0.05, 30.05], [-5.57, -10.81, 42.81], [-3.39, 0.5, 41.21], [-5.56, -10.8, 39.41], [-3.39, 0.5, 37.68], [-5.57, -10.8, 35.98], [-3.34, 0.49, 34.27], [-5.57, -10.85, 32.63], [-3.15, 0.26, 30.97], [-4.48, 2.55, 42.81], [-6.66, 1.52, 41.21], [-4.47, 2.56, 39.41], [-6.66, 1.53, 37.68], [-4.48, 2.56, 35.98], [-6.62, 1.55, 34.3], [-4.6, 2.64, 31.81], [-7.15, 1.79, 30.26], [-7.75, 3.58, 42.81], [-9.93, 2.55, 41.21], [-7.74, 3.58, 39.41], [-9.93, 2.56, 37.68], [-7.75, 3.58, 35.98], [-9.9, 2.53, 34.33], [-7.61, 3.55, 32.67], [-1.61, -3.96, 30.18], [-2.3, -1.56, 42.81], [-4.48, -2.59, 41.21], [-2.29, -1.55, 39.41], [-4.48, -2.58, 37.68], [-2.3, -1.55, 35.98], [-4.45, -2.55, 34.31], [-2.13, -1.67, 32.6], [-4.41, -2.63, 30.86]], "largest_force_eV_per_A": 0.031}, "notes_on_the_results": {"warnings": ["The joined cell has rearranged, moving an atom of Al in AlSb by 2.6 Å, and another search could end elsewhere.", "The crystals have begun to react or mix, and the values include that. These atoms have lost at least half of their shortest bonds to their own crystal, and are bonded to the other: 3 Al of AlSb (from Sb to Rh) and 3 Sb of AlSb (from Al to Rh)."]}, "run_times": ["structure search with the learned potential PET-MAD and D3 (206 atoms): 691 s on 16 vCPUs (AMD EPYC).", "r²SCAN+rVV10 potentials and edges of a bulk crystal in our DFT code (2 atoms): 8 s on 16 vCPUs (AMD EPYC).", "HSE06 band edges of a bulk crystal in our DFT code (2 atoms): 15 s on 16 vCPUs (AMD EPYC).", "r²SCAN+rVV10 relaxation of a slab in our DFT code, 5 runs (96 to 206 atoms): 73 to 1,402 s each on 16 vCPUs (AMD EPYC, Intel Xeon).", "r²SCAN+rVV10 single point of a slab in our DFT code, 2 runs (206 atoms): 555 to 881 s each on 60 vCPUs (AMD EPYC, Intel Xeon).", "r²SCAN+rVV10 single point of a slab in our DFT code, 3 runs (96 to 110 atoms): 186 to 405 s each on 16 vCPUs (AMD EPYC, Intel Xeon)."]}